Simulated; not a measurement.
{"formula": "Ac5Bi2O10Cl", "space_group": "C2/m", "property": "Bader charges", "method": {"name": "r²SCAN, with Bader's analysis of the density", "program": "our DFT code", "known_error": "In our tests on over 100 crystals, our DFT code's and VASP's mean charges of an element differed by 0.01 e in the median, and by about 0.3 e at most, in perchlorates, where our DFT code's match a calculation with all the electrons."}, "notes": ["Sites are numbered by element in the order of the structure's list, and are given only where an element's atoms differ by 0.05 e or more.", "A Bader charge is not an oxidation state: in a salt it's usually smaller, and in an alloy it also counts how the atoms share the space.", "Our own script averages the atoms' charges, and gives any maximum of the density on a bond between two like atoms of a non-metal or metalloid to those atoms.", "The values leave out spin–orbit coupling.", "The remaining notes are on the crystal's structure and ground state.", "With spin–orbit coupling a gap in r²SCAN is usually too narrow, so it needn't be nearer the real one than the gap without."], "structure": {"cell": {"a": 13.279, "b": 6.097, "c": 9.554, "beta": 114.47}, "sites": [["Bi", "4i", 0.2048, 0, 0.4076], ["Ac", "2a", 0, 0, 0], ["Ac", "4i", 0.2574, 0, 0.8727], ["Ac", "4i", 0.491, 0, 0.2885], ["O", "4i", 0.3638, 0, 0.4159], ["O", "8j", 0.1242, 0.2535, 0.9184], ["O", "8j", 0.133, 0.2445, 0.2432], ["Cl", "2c", 0, 0, 0.5]], "relaxed_in": "r²SCAN", "starting_structure": "a guess, made by putting other elements into another crystal's structure, and relaxing or resizing it with learned potentials"}, "values": {"mean_charges_e": {"Bi": 1.69, "Ac": 2.27, "O": -1.39, "Cl": -0.83}, "charges_of_unlike_sites_e": {"O1": -1.35, "O2": -1.46, "O3": -1.35}, "mean_basin_volumes_Å3": {"Bi": 21.6, "Ac": 22.9, "O": 16.3, "Cl": 31.4}}, "ground_state": {"method": "r²SCAN", "program": "our DFT code", "energy_above_hull_meV_per_atom": 0, "magnetic_order": "none"}, "notes_on_the_results": {"notes": ["The remaining notes are on the crystal's structure and ground state.", "Without spin–orbit coupling, a wide gap in r²SCAN of an oxide of Bi is typically within about 10% of the measured edge of absorption."]}, "run_times": {"this_property": ["Our DFT code, r²SCAN single point with Bader charges (18 atoms, 108 k-points): 14 s on 16 vCPUs (Intel Xeon)."]}}